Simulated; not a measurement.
{"material": "Pnnm FeSe₂(101) on P4/nmm CaHI(001)", "family": "junctions of semiconductors and insulators", "design": {"substrate": "CaHI", "film": "FeSe2", "fit": 1}, "method": "One abrupt interface between two stoichiometric slabs in vacuum, at 0 K, with the film strained to the substrate. Indices are on the axes of each space group's standard setting. Each crystal was relaxed beforehand in r²SCAN+rVV10 in VASP. The learned potential PET-MAD ranked its faces and endings, and with D3 chose the arrangement, and but for magnetic metals and some other magnets set the film's thinning and inner displacements and each slab's far face, which DFT holds as they are. r²SCAN+rVV10 in our DFT code (PAW, 480 eV, dipole correction) relaxed up to 6 Å on each side of the interface, and the same atoms of each slab alone, for up to three pairs of endings. The values are those of the pair with the highest work of separation less the cost of its two cuts, which is the potential's less what the bare slabs gain in DFT. Band edges are those of the unstrained bulk crystals in HSE06, plus any spin–orbit shift, lined up by the atoms' potentials in each slab's middle, and followed to the interface along any field there. The spin–orbit shifts of CaHI and FeSe₂ are from r²SCAN in VASP.", "check_against_measurements": {"summary": "The valence offsets were compared with published measurements on 103 pairs, whatever face was measured, and the conduction offsets on 40, many of them derived from measured gaps. They were 0.91 and 0.93 eV off (root mean square). Half of the valence offsets were within 0.38 eV, but 19 missed by over 1 eV, and the worst by 3.9 eV. Sorted afterwards, those with a face that is said to be made neutral by a partly filled plane, or with a warning of a field, did no better than predicting no change, and those with a gap of over 6 eV were about 1.2 eV off. The work and the dipole are unchecked. About a fifth of the library was added after this comparison: most of its magnets, ordered alloys and semimetals, every crystal of over 24 atoms, and those with Pr, Nd or a noble gas.", "properties": {"valence offset": {"bar": "missed, with a mean error in a change of 0.92 eV, against a bar of 0.35 and 1.76 for predicting no change", "least_change_taken_as_resolved": "0.95 eV"}, "conduction offset": {"bar": "missed, with a mean error in a change of 0.70 eV, against a bar of 0.35 and 1.42 for predicting no change", "least_change_taken_as_resolved": "0.95 eV"}}}, "warnings": ["Nothing tests how far the two crystals would react in time, or whether this interface could be grown. Other faces, endings or oxygen contents can give very different values."], "caution": "Some of these results are doubtful; see the notes after them.", "substrate": {"formula": "CaHI", "space_group": "P4/nmm", "lattice_lengths_A": [4.012, 4.012, 8.758], "face": "(001)", "cells_in_the_ending": 1, "outer_planes_before_relaxing": "I, Ca at 1.6 Å, H₂ at 2.8 Å", "on_the_relaxed_bare_face": "each element's outermost atom lies at a depth of 0.0 Å for I, 1.6 Å for Ca and 2.8 Å for H", "hse06_gap_eV": 3.91, "r2scan_rvv10_gap_without_spin_orbit_coupling_eV": 3.6, "spin_orbit_coupling_included": true, "bare_ionisation_energy_eV": 6.61, "bare_electron_affinity_eV": 2.7}, "film": {"formula": "FeSe2", "space_group": "Pnnm", "lattice_lengths_A": [4.77, 5.745, 3.572], "face": "(101)", "cells_in_the_ending": 1, "outer_planes_before_relaxing": "Se₂, Fe₂ at 0.6 Å, Se₂ at 1.2 Å, Se₂ at 2.9 Å", "on_the_relaxed_bare_face": "each element's outermost atom lies at a depth of 0.0 Å for Se and 0.8 Å for Fe", "note": "The lattice lengths are the unstrained crystal's, and the bare levels the strained film's.", "hse06_gap_eV": 1.55, "r2scan_rvv10_gap_without_spin_orbit_coupling_eV": 0.79, "spin_orbit_coupling_included": true, "bare_ionisation_energy_eV": 5.4, "bare_electron_affinity_eV": 3.85}, "fit": "1 cell of FeSe₂(101) on 2 of CaHI(001), with [10-1] along [110], in 32.2 Å² and 84 atoms; the film is strained by −1.2% and −4.8% in the plane and +1.4% along its normal", "values": {"valence_offset_eV": 1.56, "conduction_offset_eV": -0.8, "work_of_separation_J_per_m2": 0.36, "shortest_distance_across_A": 3.48, "interface_dipole_eV": 0.35, "alignment": "straddling (type I), with the lower conduction edge in FeSe₂ and the higher valence edge in FeSe₂"}, "standard_errors": {}, "definitions": {"valence_offset_eV": "The film's valence edge less the substrate's.", "conduction_offset_eV": "The film's conduction edge less the substrate's.", "work_of_separation_J_per_m2": "The energy to part the interface into two relaxed slabs, with the film still strained.", "shortest_distance_across_A": "The shortest distance between an atom of the substrate and one of the film.", "interface_dipole_eV": "How far joining raises the film's levels against the substrate's, from where a common vacuum level puts them."}, "search": ["the learned potential PET-MAD, with D3's dispersion, relaxed 32 placings, and has a work of separation of 0.38 J/m² for this one", "CaHI ends, before relaxing and in one cell of its face, in I, Ca at 1.6 Å, H₂ at 2.8 Å", "FeSe₂ ends, before relaxing and in one cell of its face, in Se₂, Fe₂ at 0.6 Å, Se₂ at 1.2 Å, Se₂ at 2.9 Å"], "other_endings": [], "bonding": "shortest distance across 3.48 Å (Se–I, the film's atom first); contacts within 1.17 times their covalent radii and 0.7 Å of both atoms' shortest: none", "structure": {"cell_A": [[4.012, 4.012, 0.0], [-4.012, 4.012, 0.0], [0.0, 0.0, 60.48]], "symbols": "I Ca H H Ca I I Ca H H Ca I I Ca H H Ca I I Ca H H Ca I I Ca H H Ca I I Ca H H Ca I Se Se Fe Fe Se Se Se Se Fe Fe Se Se Se Se Fe Fe Se Se Se Se Fe Fe Se Se Se Se Fe Fe Se Se Se Se Fe Fe Se Se Se Se Fe Fe Se Se Se Se Fe Fe Se Se", "substrate_atoms": 36, "positions_from_the_learned_potential_A": [[-2.0, 4.01, 6.63], [0.0, 2.0, 8.23], [-4.01, 4.01, 9.44], [2.0, 2.01, 9.44], [-2.01, 4.01, 10.65], [0.0, 2.01, 12.22], [-2.01, 4.01, 15.41], [0.0, 2.01, 16.98], [0.0, 0.0, 18.19], [2.01, 2.01, 18.19], [-2.01, 4.01, 19.41], [0.0, 2.01, 20.98], [-2.01, 4.01, 24.17], [0.0, 2.0, 25.72], [-0.0, 8.02, 26.93], [2.0, 2.0, 26.93], [-2.0, 4.0, 28.14], [0.04, 1.95, 29.66], [2.01, 4.01, 6.63], [0.0, 6.02, 8.23], [0.0, 4.01, 9.44], [2.0, 6.02, 9.44], [2.01, 4.01, 10.65], [0.0, 6.02, 12.22], [2.01, 4.01, 15.41], [0.0, 6.02, 16.98], [0.0, 4.01, 18.19], [-2.01, 2.01, 18.19], [2.01, 4.01, 19.41], [0.0, 6.02, 20.98], [2.01, 4.01, 24.17], [-0.01, 6.02, 25.72], [-0.0, 4.01, 26.94], [2.0, 6.02, 26.94], [1.99, 4.02, 28.14], [-0.05, 6.06, 29.66], [-1.6, 5.45, 53.84], [3.47, 4.39, 53.85], [1.55, 3.42, 53.06], [-2.57, 3.53, 53.06], [0.54, 5.46, 52.66], [-0.53, 2.52, 52.66], [-2.97, 4.09, 50.95], [2.11, 3.02, 50.94], [0.11, 2.09, 50.35], [0.11, 6.1, 50.35], [-0.83, 4.1, 49.7], [2.12, 5.16, 49.7], [-0.39, 6.66, 48.1], [0.67, 1.59, 48.1], [2.68, 4.66, 47.45], [-1.33, 4.66, 47.45], [-2.28, 2.66, 46.81], [0.68, 3.71, 46.81], [-1.83, 5.22, 45.2], [3.24, 4.16, 45.2], [1.24, 3.22, 44.56], [-2.77, 3.22, 44.56], [0.29, 5.23, 43.91], [-0.76, 2.27, 43.91], [-3.27, 3.77, 42.3], [1.8, 2.72, 42.3], [-0.2, 1.78, 41.66], [-0.2, 5.79, 41.66], [-1.15, 3.79, 41.01], [1.81, 4.84, 41.01], [-0.7, 6.34, 39.41], [0.35, 1.28, 39.41], [2.37, 4.35, 38.76], [-1.65, 4.35, 38.76], [1.42, 6.36, 38.12], [0.37, 3.4, 38.12], [-2.15, 4.91, 36.52], [2.92, 3.84, 36.51], [0.92, 2.91, 35.87], [0.92, 6.91, 35.87], [-0.01, 4.92, 35.25], [-1.08, 1.97, 35.26], [0.47, 7.53, 33.58], [1.54, 2.45, 33.57], [-0.54, 1.55, 33.12], [-0.44, 5.46, 33.12], [-1.44, 3.55, 32.38], [1.56, 4.56, 32.38]], "relaxed_positions_A": [[-2.0, 4.01, 6.63], [0.0, 2.0, 8.23], [-4.01, 4.01, 9.44], [2.0, 2.01, 9.44], [-2.01, 4.01, 10.65], [0.0, 2.01, 12.22], [-2.01, 4.01, 15.41], [0.0, 2.01, 16.98], [0.0, 0.0, 18.19], [2.01, 2.01, 18.19], [-2.01, 4.01, 19.41], [0.0, 2.01, 20.98], [-2.01, 4.01, 24.17], [0.0, 2.0, 25.73], [0.0, 8.02, 26.93], [2.01, 2.01, 26.93], [-2.0, 4.0, 28.15], [0.06, 1.95, 29.68], [2.01, 4.01, 6.63], [0.0, 6.02, 8.23], [0.0, 4.01, 9.44], [2.0, 6.02, 9.44], [2.01, 4.01, 10.65], [0.0, 6.02, 12.22], [2.01, 4.01, 15.41], [0.0, 6.02, 16.98], [0.0, 4.01, 18.19], [-2.01, 2.01, 18.19], [2.01, 4.01, 19.41], [0.0, 6.02, 20.98], [2.01, 4.01, 24.17], [-0.0, 6.02, 25.73], [0.0, 4.01, 26.95], [2.01, 6.02, 26.95], [2.0, 4.02, 28.15], [-0.05, 6.07, 29.68], [-1.59, 5.46, 53.86], [3.47, 4.41, 53.86], [1.56, 3.44, 53.07], [-2.56, 3.54, 53.08], [0.54, 5.47, 52.67], [-0.52, 2.53, 52.67], [-2.97, 4.1, 50.96], [2.11, 3.03, 50.96], [0.12, 2.1, 50.36], [0.11, 6.12, 50.36], [-0.83, 4.11, 49.71], [2.12, 5.18, 49.71], [-0.38, 6.67, 48.11], [0.67, 1.6, 48.11], [2.68, 4.67, 47.47], [-1.33, 4.67, 47.47], [-2.28, 2.67, 46.82], [0.68, 3.73, 46.82], [-1.82, 5.23, 45.22], [3.24, 4.18, 45.21], [1.24, 3.23, 44.57], [-2.77, 3.23, 44.57], [0.3, 5.24, 43.92], [-0.76, 2.29, 43.92], [-3.26, 3.79, 42.32], [1.8, 2.73, 42.32], [-0.2, 1.79, 41.67], [-0.2, 5.8, 41.67], [-1.15, 3.8, 41.03], [1.81, 4.86, 41.03], [-0.69, 6.36, 39.42], [0.36, 1.29, 39.42], [2.37, 4.36, 38.77], [-1.64, 4.36, 38.77], [1.42, 6.37, 38.13], [0.37, 3.42, 38.13], [-2.15, 4.91, 36.52], [2.92, 3.85, 36.52], [0.91, 2.91, 35.88], [0.92, 6.91, 35.88], [-0.0, 4.93, 35.26], [-1.07, 1.99, 35.26], [0.45, 7.52, 33.59], [1.52, 2.44, 33.59], [-0.55, 1.53, 33.11], [-0.46, 5.46, 33.11], [-1.44, 3.55, 32.39], [1.56, 4.56, 32.39]], "largest_force_eV_per_A": 0.032}, "notes_on_the_results": {"warnings": ["The comparison with measurements had no search of the whole zone, and took every spin–orbit shift from r²SCAN, so it doesn't test how the edges of FeSe₂ are found here."]}, "run_times": ["structure search with the learned potential PET-MAD and D3 (84 atoms): 149 s on 16 vCPUs (AMD EPYC).", "r²SCAN+rVV10 potentials and edges of a bulk crystal in our DFT code, 2 runs (6 atoms): 4 to 6 s each on 16 vCPUs (AMD EPYC).", "HSE06 band edges of a bulk crystal in our DFT code, 2 runs (6 atoms): 10 to 12 s each on 16 vCPUs (AMD EPYC).", "r²SCAN+rVV10 relaxation of a slab in our DFT code, 3 runs (36 to 84 atoms): 39 to 357 s each on 16 vCPUs (Intel Xeon).", "r²SCAN+rVV10 single point of a slab in our DFT code, 3 runs (36 to 84 atoms): 43 to 124 s each on 16 vCPUs (Intel Xeon).", "HSE06 band edges of CaHI, at listed points and over the zone, in our DFT code (6 atoms): 13 s on 16 vCPUs (AMD EPYC).", "HSE06 band edges of FeSe₂, at listed points and over the zone, in our DFT code (6 atoms): 11 s on 16 vCPUs (AMD EPYC)."]}